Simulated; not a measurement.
{"material": "Fm-3m CaF₂(110) on Ia-3 Ho₂O₃(110)", "family": "junctions of semiconductors and insulators", "design": {"substrate": "Ho2O3", "film": "CaF2", "fit": 1}, "method": "One abrupt interface between two stoichiometric slabs in vacuum, at 0 K, with the film strained to the substrate. Indices are on the axes of each space group's standard setting. Each crystal was relaxed beforehand in r²SCAN+rVV10 in VASP. The learned potential PET-MAD ranked its faces and endings, and with D3 chose the arrangement, and but for magnetic metals and some other magnets set the film's thinning and inner displacements and each slab's far face, which DFT holds as they are. r²SCAN+rVV10 in our DFT code (PAW, 480 eV, dipole correction) relaxed up to 6 Å on each side of the interface, and the same atoms of each slab alone, for up to three pairs of endings. The values are those of the pair with the highest work of separation less the cost of its two cuts, which is the potential's less what the bare slabs gain in DFT. Band edges are those of the unstrained bulk crystals in HSE06, plus any spin–orbit shift from r²SCAN in VASP, lined up by the atoms' potentials in each slab's middle, and followed to the interface along any field there.", "check_against_measurements": {"summary": "The valence offsets were compared with published measurements on 103 pairs, whatever face was measured, and the conduction offsets on 40, many of them derived from measured gaps. They were 0.91 and 0.93 eV off (root mean square). Half of the valence offsets were within 0.38 eV, but 19 missed by over 1 eV, and the worst by 3.9 eV. Sorted afterwards, those with a face that is said to be made neutral by a partly filled plane, or with a warning of a field, did no better than predicting no change, and those with a gap of over 6 eV were about 1.2 eV off. The work and the dipole are unchecked. About a fifth of the library was added after this comparison: most of its magnets, ordered alloys and semimetals, every crystal of over 24 atoms, and those with Pr, Nd or a noble gas.", "properties": {"valence offset": {"bar": "missed, with a mean error in a change of 0.92 eV, against a bar of 0.35 and 1.76 for predicting no change", "least_change_taken_as_resolved": "0.95 eV"}, "conduction offset": {"bar": "missed, with a mean error in a change of 0.70 eV, against a bar of 0.35 and 1.42 for predicting no change", "least_change_taken_as_resolved": "0.95 eV"}}}, "known_limit": "Where our DFT code holds a lanthanide's 4f shell in the core, it uses pslibrary's PAW files with an added f projector. That projector was set by agreement with VASP, so a repeat in VASP isn't wholly independent. Our DFT code often warns that a k-mesh, which is shifted off Γ, lacks the crystal's symmetry. For 107 bulk crystals with that warning, the HSE06 gaps were within 0.1 eV of VASP's. Its effect on the slabs is untested.", "warnings": ["The 4f electrons of Ho are held in the core, as for a trivalent atom, by pslibrary's PAW files with an added f projector that was set by agreement with VASP.", "Only those faces of Ho₂O₃ that have small cells were tried, so it may have one of lower energy.", "Nothing tests how far the two crystals would react in time, or whether this interface could be grown. Other faces, endings or oxygen contents can give very different values."], "substrate": {"formula": "Ho2O3", "space_group": "Ia-3", "lattice_lengths_A": [10.5, 10.5, 10.5], "face": "(110)", "cells_in_the_ending": 1, "outer_planes_before_relaxing": "Ho₃O₃, HoO₃ at 0.4 Å, HoO₃ at 1.9 Å, Ho₃O₂ at 2.2 Å", "on_the_relaxed_bare_face": "each element's outermost atom lies at a depth of 0.0 Å for O and 0.1 Å for Ho", "hse06_gap_eV": 5.54, "r2scan_rvv10_gap_without_spin_orbit_coupling_eV": 4.48, "spin_orbit_coupling_included": true, "bare_ionisation_energy_eV": 5.91, "bare_electron_affinity_eV": 0.37}, "film": {"formula": "CaF2", "space_group": "Fm-3m", "lattice_lengths_A": [5.427, 5.427, 5.427], "face": "(110)", "cells_in_the_ending": 1, "outer_planes_before_relaxing": "CaF₂, CaF₂ at 1.9 Å", "on_the_relaxed_bare_face": "each element's outermost atom lies at a depth of 0.0 Å for F and 0.2 Å for Ca", "note": "The lattice lengths are the unstrained crystal's, and the bare levels the strained film's.", "hse06_gap_eV": 9.49, "r2scan_rvv10_gap_without_spin_orbit_coupling_eV": 7.94, "spin_orbit_coupling_included": false, "bare_ionisation_energy_eV": 8.76, "bare_electron_affinity_eV": -0.73}, "fit": "4 cells of CaF₂(110) on 1 of Ho₂O₃(110), with [1-11] along [1-1-1], in 78.0 Å² and 220 atoms; the film is strained by −3.3% and −3.3% in the plane and +3.0% along its normal", "values": {"valence_offset_eV": -2.94, "conduction_offset_eV": 1.01, "work_of_separation_J_per_m2": 2.11, "shortest_distance_across_A": 2.21, "interface_dipole_eV": -0.09, "alignment": "straddling (type I), with the lower conduction edge in Ho₂O₃ and the higher valence edge in Ho₂O₃"}, "standard_errors": {"work_of_separation_J_per_m2": 0.01, "valence_offset_eV": 0.03, "conduction_offset_eV": 0.03, "interface_dipole_eV": 0.08}, "definitions": {"valence_offset_eV": "The film's valence edge less the substrate's.", "conduction_offset_eV": "The film's conduction edge less the substrate's.", "work_of_separation_J_per_m2": "The energy to part the interface into two relaxed slabs, with the film still strained.", "shortest_distance_across_A": "The shortest distance between an atom of the substrate and one of the film.", "interface_dipole_eV": "How far joining raises the film's levels against the substrate's, from where a common vacuum level puts them.", "standard_errors": "Rough allowances for tied endings, a field in a slab, charge in r²SCAN's bands or a semimetal's gap on the k-mesh. They aren't statistical, and leave out the method's own error."}, "search": ["the learned potential PET-MAD, with D3's dispersion, relaxed 32 placings of 2 pairs of endings, and has a work of separation of 2.15 J/m² for this one", "Ho₂O₃ ends, before relaxing and in one cell of its face, in Ho₃O₃, HoO₃ at 0.4 Å, HoO₃ at 1.9 Å, Ho₃O₂ at 2.2 Å", "CaF₂ ends, before relaxing and in one cell of its face, in CaF₂, CaF₂ at 1.9 Å", "the potential has no spin, and was given Y in place of Ho"], "other_endings": ["in the same DFT with Ho₂O₃ ending in HoO₃, Ho₃O₂ at 0.4 Å, O at 0.6 Å, Ho₃O₃ at 2.1 Å, which ranks 0.01 J/m² behind: valence offset −2.89 eV, conduction offset +1.07 eV, dipole −0.24 eV and work of separation 2.09 J/m², with a bare ionisation energy of 6.11 eV for Ho₂O₃ and Ca–O nearest across (its joined cell's furthest atom, of F, moved 0.32 Å)", "another pair of endings ties with the first, in this ranking or in the potential's alone, so its values could have come first"], "bonding": "shortest distance across 2.21 Å (Ca–O, the film's atom first); contacts within 1.17 times their covalent radii and 0.7 Å of both atoms' shortest: Ca–O 7.7 per nm² at 2.21–2.43 Å, F–Ho 10.3 per nm² at 2.23–2.60 Å", "structure": {"cell_A": [[9.093, 0.0, 0.0], [-3.031, 8.573, 0.0], [0.0, 0.0, 50.4]], "symbols": "O Ho O O Ho Ho O O Ho O Ho O O O Ho Ho O O O Ho O Ho O O Ho Ho O O Ho O Ho O O O Ho Ho O O O Ho O Ho O O Ho Ho O O Ho O Ho O O O Ho Ho O O O Ho O Ho O O Ho Ho O O Ho O Ho O O O Ho Ho O O O Ho O Ho O O Ho Ho O O Ho O Ho O O O Ho Ho O O O Ho Ca F F Ca F F Ca F F Ca F F Ca F F Ca F F Ca F F Ca F F Ca F F Ca F F Ca F F Ca F F Ca F F Ca F F Ca F F Ca F F Ca F F Ca F F Ca F F Ca F F Ca F F Ca F F Ca F F Ca F F Ca F F Ca F F Ca F F Ca F F Ca F F Ca F F Ca F F Ca F F Ca F F Ca F F Ca F F Ca F F Ca F F Ca F F Ca F F Ca F F", "substrate_atoms": 100, "positions_from_the_learned_potential_A": [[0.84, 4.23, 6.71], [4.29, 0.21, 6.89], [3.81, 2.33, 6.77], [6.61, 5.89, 6.92], [1.52, 2.2, 7.07], [4.58, 6.48, 7.11], [2.43, 6.91, 6.96], [-0.67, 1.92, 7.28], [-1.25, 4.13, 7.26], [2.26, 0.01, 7.33], [1.71, 5.3, 8.43], [5.21, 7.76, 8.68], [5.2, 0.79, 8.74], [4.01, 5.18, 8.71], [4.37, 2.97, 8.83], [-1.7, 7.21, 8.76], [6.55, 3.36, 8.98], [2.05, 3.07, 9.0], [-0.47, 5.35, 8.97], [7.42, 1.24, 9.09], [-0.73, 8.48, 10.4], [4.34, 6.56, 10.51], [2.03, 6.37, 10.47], [-0.46, 2.29, 10.66], [-1.5, 4.3, 10.74], [1.51, 8.57, 10.75], [6.54, 6.29, 10.8], [4.03, 2.21, 10.96], [1.72, 2.02, 10.96], [6.8, 0.07, 11.06], [-1.32, 7.36, 12.37], [6.53, 3.21, 12.45], [4.02, 5.54, 12.46], [-0.47, 5.21, 12.54], [1.71, 5.64, 12.61], [7.77, 1.35, 12.61], [2.04, 3.44, 12.69], [0.85, 7.78, 12.77], [0.85, 0.8, 12.78], [4.35, 3.35, 12.86], [3.88, 8.57, 14.15], [7.38, 4.43, 14.23], [-2.31, 6.67, 14.24], [3.75, 1.82, 14.38], [4.55, 6.43, 14.47], [1.52, 2.14, 14.47], [-0.72, 2.46, 14.56], [2.31, 6.19, 14.7], [1.71, 8.43, 14.71], [5.21, 4.29, 14.79], [7.77, 0.93, 16.09], [2.18, 3.49, 16.16], [-0.85, 5.08, 16.17], [0.99, 0.85, 16.25], [-1.71, 7.22, 16.33], [4.35, 2.94, 16.33], [0.47, 7.65, 16.4], [5.07, 7.32, 16.48], [5.59, 1.08, 16.49], [1.32, 5.5, 16.57], [5.34, 4.2, 17.86], [1.32, 2.28, 17.94], [8.1, 2.1, 17.95], [2.56, 6.57, 18.1], [4.55, -0.0, 18.18], [-1.52, 4.29, 18.18], [3.5, 2.0, 18.27], [-2.04, 6.47, 18.42], [4.74, 6.29, 18.42], [0.72, 4.37, 18.5], [4.75, 3.08, 19.85], [0.47, 7.5, 19.9], [1.01, 1.24, 19.88], [5.59, 0.92, 19.99], [7.78, 1.34, 20.06], [1.7, 5.63, 20.1], [5.06, 7.71, 20.14], [6.93, 3.5, 20.21], [3.87, 5.09, 20.22], [-1.72, 7.63, 20.3], [0.86, 4.27, 21.66], [4.36, 0.14, 21.74], [3.82, 2.39, 21.73], [6.76, 6.12, 21.86], [1.55, 2.15, 21.93], [4.5, 6.4, 22.01], [2.26, 6.73, 22.06], [8.38, 1.83, 22.16], [-1.33, 4.15, 22.2], [-0.84, 8.57, 22.27], [1.65, 5.12, 23.68], [5.23, 7.71, 23.73], [5.15, 0.77, 23.76], [3.92, 5.11, 23.69], [4.38, 2.99, 23.88], [-1.71, 7.25, 23.76], [6.6, 3.25, 23.81], [2.06, 2.93, 23.92], [-0.53, 5.45, 23.91], [7.29, 1.12, 23.95], [4.52, 3.18, 43.5], [6.78, 3.17, 43.68], [5.29, 1.06, 43.69], [1.48, 8.54, 41.75], [3.77, 2.13, 41.66], [5.26, 4.24, 41.66], [4.51, 3.19, 39.68], [6.81, 3.21, 39.71], [5.26, 1.02, 39.71], [1.48, 8.54, 37.73], [3.77, 2.14, 37.73], [5.26, 4.24, 37.73], [4.51, 3.19, 35.75], [6.8, 3.21, 35.75], [5.26, 1.02, 35.75], [1.48, 8.54, 33.78], [3.77, 2.14, 33.78], [5.26, 4.24, 33.78], [4.51, 3.19, 31.8], [6.8, 3.21, 31.8], [5.26, 1.02, 31.8], [1.48, 8.56, 29.85], [3.79, 2.14, 29.83], [5.27, 4.26, 29.79], [4.56, 3.24, 27.88], [6.88, 3.16, 27.79], [5.25, 1.03, 27.87], [4.52, 0.0, 25.89], [3.82, 2.13, 25.95], [5.24, 4.22, 25.94], [7.55, 1.04, 43.5], [0.71, 1.02, 43.68], [5.29, 7.49, 43.69], [4.51, 6.4, 41.75], [3.77, 8.56, 41.66], [8.29, 2.1, 41.66], [7.55, 1.04, 39.68], [0.74, 1.07, 39.71], [5.26, 7.45, 39.71], [4.51, 6.4, 37.73], [3.77, 8.57, 37.73], [8.29, 2.09, 37.73], [7.55, 1.04, 35.75], [0.74, 1.06, 35.75], [5.26, 7.45, 35.75], [4.51, 6.4, 33.78], [3.77, 8.57, 33.78], [8.29, 2.09, 33.78], [7.55, 1.04, 31.8], [0.74, 1.06, 31.8], [5.26, 7.45, 31.8], [4.5, 6.41, 29.82], [3.77, 8.57, 29.82], [8.31, 2.08, 29.81], [7.56, 1.01, 27.89], [0.77, 1.03, 27.8], [5.25, 7.43, 27.83], [4.47, 6.36, 25.66], [6.78, 0.02, 25.95], [-0.7, 2.03, 25.7], [1.48, 5.33, 43.5], [3.74, 5.31, 43.68], [2.26, 3.21, 43.69], [1.48, 2.11, 41.75], [0.74, 4.27, 41.66], [2.23, 6.38, 41.66], [1.48, 5.33, 39.68], [3.77, 5.35, 39.71], [2.23, 3.16, 39.71], [1.48, 2.11, 37.73], [0.74, 4.28, 37.73], [2.23, 6.38, 37.73], [1.48, 5.33, 35.75], [3.77, 5.35, 35.75], [2.23, 3.17, 35.75], [1.48, 2.11, 33.78], [0.74, 4.28, 33.78], [2.23, 6.38, 33.78], [1.48, 5.33, 31.8], [3.77, 5.35, 31.8], [2.23, 3.17, 31.8], [1.5, 2.11, 29.86], [0.74, 4.28, 29.81], [2.2, 6.4, 29.79], [1.45, 5.33, 27.86], [3.7, 5.41, 27.75], [2.27, 3.17, 27.91], [1.55, 2.18, 25.97], [0.81, 4.29, 25.96], [2.14, 6.46, 25.53], [-1.55, 7.47, 43.5], [0.71, 7.45, 43.68], [-0.77, 5.35, 43.69], [7.55, 4.26, 41.75], [6.8, 6.42, 41.66], [-0.8, 8.53, 41.66], [-1.55, 7.47, 39.68], [0.74, 7.5, 39.71], [-0.81, 5.31, 39.71], [7.55, 4.26, 37.73], [6.8, 6.42, 37.73], [-0.8, 8.52, 37.73], [-1.55, 7.47, 35.75], [0.74, 7.49, 35.75], [-0.8, 5.31, 35.75], [7.55, 4.26, 33.78], [6.8, 6.42, 33.78], [-0.8, 8.52, 33.78], [-1.55, 7.47, 31.8], [0.74, 7.49, 31.8], [-0.8, 5.31, 31.8], [7.55, 4.25, 29.83], [6.8, 6.42, 29.82], [-0.8, 8.51, 29.79], [-1.6, 7.43, 27.86], [0.69, 7.5, 27.74], [-0.84, 5.31, 27.83], [7.57, 4.28, 25.75], [6.75, 6.45, 25.84], [-0.81, 8.55, 25.47]], "relaxed_positions_A": [[0.84, 4.23, 6.71], [4.29, 0.21, 6.89], [3.81, 2.33, 6.77], [6.61, 5.89, 6.92], [1.52, 2.2, 7.07], [4.58, 6.48, 7.11], [2.43, 6.91, 6.96], [-0.67, 1.92, 7.28], [-1.25, 4.13, 7.26], [2.26, 0.01, 7.33], [1.71, 5.3, 8.43], [5.21, 7.76, 8.68], [5.2, 0.79, 8.74], [4.01, 5.18, 8.71], [4.37, 2.97, 8.83], [-1.7, 7.21, 8.76], [6.55, 3.36, 8.98], [2.05, 3.07, 9.0], [-0.47, 5.35, 8.97], [7.42, 1.24, 9.09], [-0.73, 8.48, 10.4], [4.34, 6.56, 10.51], [2.03, 6.37, 10.47], [-0.46, 2.29, 10.66], [-1.5, 4.3, 10.74], [1.51, 8.57, 10.75], [6.54, 6.29, 10.8], [4.03, 2.21, 10.96], [1.72, 2.02, 10.96], [6.8, 0.07, 11.06], [-1.32, 7.36, 12.37], [6.53, 3.21, 12.45], [4.02, 5.54, 12.46], [-0.47, 5.21, 12.54], [1.71, 5.64, 12.61], [7.77, 1.35, 12.61], [2.04, 3.44, 12.69], [0.85, 7.78, 12.77], [0.85, 0.8, 12.78], [4.35, 3.35, 12.86], [3.88, 8.57, 14.15], [7.38, 4.43, 14.23], [-2.31, 6.67, 14.24], [3.75, 1.82, 14.38], [4.55, 6.43, 14.47], [1.52, 2.14, 14.47], [-0.72, 2.46, 14.56], [2.31, 6.19, 14.7], [1.71, 8.43, 14.71], [5.21, 4.29, 14.79], [7.77, 0.93, 16.09], [2.18, 3.49, 16.16], [-0.85, 5.08, 16.17], [0.99, 0.85, 16.25], [-1.71, 7.22, 16.33], [4.35, 2.94, 16.33], [0.47, 7.65, 16.4], [5.07, 7.32, 16.48], [5.59, 1.08, 16.49], [1.32, 5.5, 16.57], [5.34, 4.2, 17.86], [1.32, 2.28, 17.94], [8.1, 2.1, 17.95], [2.56, 6.57, 18.1], [4.55, 0.0, 18.18], [-1.52, 4.29, 18.18], [3.5, 2.0, 18.27], [-2.04, 6.47, 18.42], [4.74, 6.29, 18.42], [0.72, 4.37, 18.5], [4.75, 3.08, 19.8], [0.46, 7.5, 19.88], [1.0, 1.23, 19.86], [5.6, 0.92, 19.97], [7.78, 1.34, 20.02], [1.71, 5.64, 20.05], [5.06, 7.72, 20.12], [6.92, 3.49, 20.19], [3.87, 5.08, 20.2], [-1.73, 7.63, 20.26], [0.87, 4.27, 21.6], [4.35, 0.13, 21.67], [3.8, 2.38, 21.67], [6.75, 6.12, 21.8], [1.56, 2.15, 21.86], [4.49, 6.41, 21.93], [2.26, 6.74, 22.02], [8.4, 1.85, 22.1], [-1.32, 4.15, 22.12], [-0.84, 8.58, 22.23], [1.66, 5.12, 23.57], [5.23, 7.71, 23.64], [5.17, 0.78, 23.66], [3.92, 5.11, 23.6], [4.38, 2.99, 23.77], [-1.73, 7.23, 23.66], [6.61, 3.25, 23.72], [2.07, 2.95, 23.83], [-0.52, 5.46, 23.83], [7.3, 1.12, 23.85], [4.52, 3.19, 43.33], [6.78, 3.17, 43.51], [5.29, 1.06, 43.52], [1.49, 8.54, 41.59], [3.77, 2.13, 41.49], [5.26, 4.24, 41.49], [4.52, 3.19, 39.52], [6.81, 3.21, 39.54], [5.26, 1.02, 39.54], [1.49, 8.55, 37.56], [3.77, 2.14, 37.56], [5.26, 4.24, 37.56], [4.52, 3.19, 35.58], [6.81, 3.21, 35.58], [5.26, 1.02, 35.58], [1.49, 8.55, 33.61], [3.77, 2.14, 33.61], [5.26, 4.24, 33.61], [4.52, 3.19, 31.63], [6.81, 3.21, 31.63], [5.26, 1.02, 31.63], [1.48, 8.55, 29.66], [3.79, 2.14, 29.7], [5.27, 4.26, 29.65], [4.56, 3.23, 27.73], [6.88, 3.17, 27.67], [5.26, 1.03, 27.73], [4.52, -0.02, 25.73], [3.82, 2.11, 25.81], [5.24, 4.22, 25.83], [7.55, 1.04, 43.33], [0.72, 1.02, 43.51], [5.29, 7.49, 43.52], [4.52, 6.4, 41.59], [3.77, 8.56, 41.49], [8.3, 2.1, 41.49], [7.55, 1.04, 39.52], [0.75, 1.07, 39.54], [5.26, 7.45, 39.54], [4.52, 6.4, 37.56], [3.77, 8.57, 37.56], [8.29, 2.09, 37.56], [7.55, 1.04, 35.58], [0.74, 1.07, 35.58], [5.26, 7.45, 35.58], [4.52, 6.4, 33.61], [3.77, 8.57, 33.61], [8.29, 2.09, 33.61], [7.55, 1.04, 31.63], [0.74, 1.07, 31.63], [5.26, 7.45, 31.63], [4.5, 6.41, 29.63], [3.77, 8.57, 29.68], [8.31, 2.09, 29.67], [7.56, 1.02, 27.73], [0.77, 1.04, 27.69], [5.26, 7.45, 27.7], [4.46, 6.36, 25.51], [6.77, 0.01, 25.83], [-0.71, 1.99, 25.59], [1.49, 5.33, 43.33], [3.75, 5.31, 43.51], [2.26, 3.21, 43.52], [1.49, 2.11, 41.59], [0.74, 4.28, 41.49], [2.23, 6.38, 41.49], [1.49, 5.33, 39.52], [3.78, 5.36, 39.54], [2.23, 3.16, 39.54], [1.49, 2.12, 37.56], [0.74, 4.28, 37.56], [2.23, 6.38, 37.56], [1.49, 5.33, 35.58], [3.77, 5.35, 35.58], [2.23, 3.17, 35.58], [1.49, 2.12, 33.61], [0.74, 4.28, 33.61], [2.23, 6.38, 33.61], [1.49, 5.33, 31.63], [3.77, 5.35, 31.63], [2.23, 3.17, 31.63], [1.5, 2.11, 29.68], [0.74, 4.28, 29.66], [2.21, 6.39, 29.66], [1.46, 5.34, 27.69], [3.71, 5.41, 27.63], [2.28, 3.17, 27.77], [1.55, 2.16, 25.83], [0.78, 4.25, 25.86], [2.12, 6.42, 25.44], [-1.54, 7.47, 43.33], [0.72, 7.45, 43.51], [-0.77, 5.35, 43.52], [7.55, 4.26, 41.59], [6.8, 6.42, 41.49], [-0.8, 8.53, 41.49], [-1.54, 7.47, 39.52], [0.75, 7.5, 39.54], [-0.8, 5.31, 39.54], [7.55, 4.26, 37.56], [6.81, 6.42, 37.56], [-0.8, 8.52, 37.56], [-1.54, 7.47, 35.58], [0.74, 7.5, 35.58], [-0.8, 5.31, 35.58], [7.55, 4.26, 33.61], [6.81, 6.42, 33.61], [-0.8, 8.52, 33.61], [-1.54, 7.47, 31.63], [0.74, 7.5, 31.63], [-0.8, 5.31, 31.63], [7.56, 4.26, 29.65], [6.8, 6.42, 29.67], [-0.8, 8.51, 29.65], [-1.59, 7.44, 27.68], [0.71, 7.51, 27.63], [-0.83, 5.32, 27.7], [7.57, 4.27, 25.61], [6.74, 6.43, 25.72], [-0.83, 8.51, 25.4]], "largest_force_eV_per_A": 0.064}, "notes_on_the_results": {"warnings": ["In the slab of CaF₂, the elements' potentials have shifted from the bulk's by amounts that differ by 0.32 eV, and their mean places its edges."]}, "run_times": ["structure search with the learned potential PET-MAD and D3 (220 atoms): 338 s on 16 vCPUs (Intel Xeon).", "r²SCAN+rVV10 potentials and edges of a bulk crystal in our DFT code, 2 runs (3 to 40 atoms): 9 to 13 s each on 16 vCPUs (Intel Xeon).", "HSE06 band edges of a bulk crystal in our DFT code (40 atoms): 229 s on 60 vCPUs (Intel Xeon).", "HSE06 band edges of a bulk crystal in our DFT code (3 atoms): 5 s on 16 vCPUs (Intel Xeon).", "r²SCAN+rVV10 relaxation of a slab in our DFT code, 5 runs (100 to 220 atoms): 66 to 1,098 s each on 16 vCPUs (AMD EPYC).", "r²SCAN+rVV10 single point of a slab in our DFT code, 2 runs (220 atoms): 339 to 517 s each on 60 vCPUs (AMD EPYC, Intel Xeon).", "r²SCAN+rVV10 single point of a slab in our DFT code, 3 runs (100 to 120 atoms): 85 to 119 s each on 16 vCPUs (AMD EPYC)."]}